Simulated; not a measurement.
{"title": "Ordered monolayers of R–COOH (R = undecyl) on bare Ru(0001)", "method": "Plane-wave PAW DFT in VASP 6.6.1, at 0 K with no vibrations. rev-vdW-DF2 relaxed the structures, and r²SCAN+rVV10, optB88-vdW and BEEF-vdW are single points on those. The three vdW-DFs use VASP's recommended PAW datasets at 500 eV, and r²SCAN+rVV10 harder ones at 600 eV. The single points have real-space projectors, a dipole correction and on a metal a finer mesh of k-points than the relaxations. Smearing is Gaussian, of 0.15 eV on a metal and otherwise 0.03, and energies are extrapolated to none. At each density, rigid molecules with extended chains were packed from random starts, the learned potential PET-MAD-S with D3 relaxed and varied the best of those, and DFT relaxed the lowest few. The free molecule is the lowest of up to four conformers, with its chain extended.", "known_errors": "This kind of calculation missed our marks against measured monolayers, each of which was compared at its measured density, or else at the one with the lowest energy per molecule. For 33 layers the change of work function was off by 0.5 to 0.6 eV (69 to 87%, by the functional), mostly too negative, which is about as poor as guessing one value. Only 8 of those were measured from a clean face, and there rev-vdW-DF2 was off by 0.4 eV (56%). The tilts of 22 were off by 23° (109%), mostly too large. The thicknesses of 13 were off by 18%, and the densities of 18 by 19%, both mostly too small. The energies are unchecked. A second, harder search of 55 random layers found a packing over 0.1 eV lower for 3 of them, by up to 0.3 eV (16%). It moved their changes of work function, which depend strongly on the packing, by about 0.14 eV (12%) on average, and by up to 1.6 eV. Finer k-points moved 16 layers' energies by at most 0.02 eV (0.3% on average). The layer is a perfect crystal with at most three molecules in its cell, on a flat face. So small a cell can space the heads unevenly, which overstates a layer's crowding. A real layer has disordered chains, domains and pinholes, and may rebuild the face, as thiolates do on Cu, Ag and Au by binding adatoms. The search started from the stated form of the head, with acidic protons free to move, so another form may be lower. No barrier to forming the layer, or to its falling apart, was calculated. The energies leave out the entropy that a gas loses on binding, and any solvent, so they don't by themselves say which density forms. ", "face": {"name": "bare Ru(0001)", "made": "The slab was cut from the bulk crystal, with 4 atomic layers. The lowest 2 are held at the bulk's places. It keeps the lattice constants of r²SCAN+rVV10, and was relaxed again in each layer's own cell."}, "molecule": {"formula": "C₁₂H₂₄O₂", "smiles": "OC(=O)CCCCCCCCCCC", "R": "undecyl"}, "equation": "R–COOH → RCOO* + ½ H₂", "notation": "* marks what is on the face, and a negative energy is downhill from the clean face and the gas. A tilt is from the face's normal, and the thickness runs from the clean face's highest atom to each molecule's highest, both other than H, and is averaged over the cell's molecules. The change of work function is that of the vacuum level over the face, against that under the slab.", "layers": [{"molecules_per_nm²": 5.29, "area_per_molecule_Å²": 18.9, "molecules_in_the_cell": 1, "k_points": "10×10", "energy_of_the_equation_per_molecule_eV": {"rev-vdW-DF2": -2.12, "r²SCAN+rVV10": -2.26, "optB88-vdW": -2.57, "BEEF-vdW": -1.7}, "energy_per_area_in_rev-vdW-DF2_eV_per_nm²": -11.2, "change_of_work_function_eV": {"rev-vdW-DF2": -1.82, "r²SCAN+rVV10": -1.82, "optB88-vdW": -1.76, "BEEF-vdW": -1.6}, "work_function_of_the_clean_slab_eV": {"rev-vdW-DF2": 5.35, "r²SCAN+rVV10": 5.16, "optB88-vdW": 5.31, "BEEF-vdW": 5.23}, "tilt_of_each_tail_degrees": [14], "thickness_Å": 16.3, "gauche_bonds_within_the_cell's_tails": 0, "each_molecule's_bonds_to_the_face_Å": ["O–Ru 2.09, O–Ru 2.11"], "packings_relaxed_with_the_potential": 56, "DFT's_other_packings_above_it_eV_per_molecule": [0.01, 0.09]}, {"molecules_per_nm²": 4.54, "area_per_molecule_Å²": 22.0, "molecules_in_the_cell": 2, "k_points": "5×9", "energy_of_the_equation_per_molecule_eV": {"rev-vdW-DF2": -2.26, "r²SCAN+rVV10": -2.46, "optB88-vdW": -2.71, "BEEF-vdW": -1.64}, "energy_per_area_in_rev-vdW-DF2_eV_per_nm²": -10.3, "change_of_work_function_eV": {"rev-vdW-DF2": -1.56, "r²SCAN+rVV10": -1.56, "optB88-vdW": -1.51, "BEEF-vdW": -1.37}, "work_function_of_the_clean_slab_eV": {"rev-vdW-DF2": 5.34, "r²SCAN+rVV10": 5.16, "optB88-vdW": 5.32, "BEEF-vdW": 5.23}, "tilt_of_each_tail_degrees": [39, 41], "thickness_Å": 13.8, "gauche_bonds_within_the_cell's_tails": 0, "each_molecule's_bonds_to_the_face_Å": ["O–Ru 2.10, O–Ru 2.10", "O–Ru 2.08, O–Ru 2.09"], "packings_relaxed_with_the_potential": 80, "DFT's_other_packings_above_it_eV_per_molecule": [0.02, 0.18]}, {"molecules_per_nm²": 3.97, "area_per_molecule_Å²": 25.2, "molecules_in_the_cell": 1, "k_points": "8×9", "energy_of_the_equation_per_molecule_eV": {"rev-vdW-DF2": -2.14, "r²SCAN+rVV10": -2.3, "optB88-vdW": -2.58, "BEEF-vdW": -1.63}, "energy_per_area_in_rev-vdW-DF2_eV_per_nm²": -8.5, "change_of_work_function_eV": {"rev-vdW-DF2": -1.51, "r²SCAN+rVV10": -1.53, "optB88-vdW": -1.46, "BEEF-vdW": -1.34}, "work_function_of_the_clean_slab_eV": {"rev-vdW-DF2": 5.34, "r²SCAN+rVV10": 5.17, "optB88-vdW": 5.32, "BEEF-vdW": 5.23}, "tilt_of_each_tail_degrees": [47], "thickness_Å": 12.8, "gauche_bonds_within_the_cell's_tails": 0, "each_molecule's_bonds_to_the_face_Å": ["O–Ru 2.10, O–Ru 2.11"], "packings_relaxed_with_the_potential": 73, "DFT's_other_packings_above_it_eV_per_molecule": [0.03, 0.05]}], "between_the_densities": {"molecules_per_nm²_with_the_lowest_energy_per_molecule": {"rev-vdW-DF2": 4.54, "r²SCAN+rVV10": 4.54, "optB88-vdW": 4.54, "BEEF-vdW": 5.29}, "one_density_is_within_0.05_eV_of_the_lowest_in_every_method": false, "energy_of_each_added_molecule_eV": {"from 3.97 to 4.54 per nm²": {"rev-vdW-DF2": -3.1, "r²SCAN+rVV10": -3.6, "optB88-vdW": -3.6, "BEEF-vdW": -1.8}, "from 4.54 to 5.29 per nm²": {"rev-vdW-DF2": -1.3, "r²SCAN+rVV10": -1.1, "optB88-vdW": -1.8, "BEEF-vdW": -2.1}}, "note": "An added molecule's energy is a small difference between two layers, which magnifies their errors several times."}, "structure_of_one_layer": {"molecules_per_nm²": 4.54, "cell_Å": [[-9.44, 2.336, 0.0], [0.0, -4.671, 0.0], [0.0, 0.0, 42.0]], "atoms_Å": ["Ru -6.74 -0.78 1.00 held", "Ru -5.39 -1.56 3.13 held", "Ru -6.74 -0.78 5.28", "Ru -5.34 -1.57 7.31", "Ru -8.09 1.56 1.00 held", "Ru -6.74 0.78 3.13 held", "Ru -8.08 1.55 5.29", "Ru -6.71 0.76 7.36", "Ru -4.05 -0.78 1.00 held", "Ru -2.70 -1.56 3.13 held", "Ru -4.05 -0.79 5.26", "Ru -2.75 -1.57 7.30", "Ru -5.39 -3.11 1.00 held", "Ru -4.05 0.78 3.13 held", "Ru -5.39 -3.12 5.27", "Ru -4.04 0.77 7.31", "Ru -1.35 -0.78 1.00 held", "Ru 0.00 -1.56 3.13 held", "Ru -1.34 -0.78 5.27", "Ru -0.03 -1.55 7.34", "Ru -2.70 -3.11 1.00 held", "Ru -1.35 -3.89 3.13 held", "Ru -2.69 -3.12 5.26", "Ru -1.37 -3.91 7.34", "Ru 0.00 -3.11 1.00 held", "Ru -8.09 -1.56 3.13 held", "Ru 0.00 -3.12 5.29", "Ru -8.05 -1.54 7.36", "O -6.68 0.55 9.45", "C -7.21 -0.46 10.04", "O -7.84 -1.40 9.45", "C -7.00 -0.57 11.54", "C -8.07 -1.40 12.24", "C -7.87 -1.59 13.75", "C -8.98 -2.45 14.35", "C -8.87 -2.76 15.84", "C -10.00 -3.67 16.32", "C -9.93 -4.07 17.79", "C -11.08 -4.99 18.21", "C -11.05 -5.41 19.68", "C -12.22 -6.32 20.06", "C -12.23 -6.72 21.53", "H -6.91 0.45 11.95", "H -6.00 -1.04 11.66", "H -8.11 -2.38 11.74", "H -9.05 -0.93 12.06", "H -6.89 -2.07 13.94", "H -7.83 -0.61 14.26", "H -9.96 -1.97 14.16", "H -9.02 -3.41 13.80", "H -8.86 -1.82 16.43", "H -7.90 -3.25 16.05", "H -10.97 -3.17 16.12", "H -10.02 -4.58 15.69", "H -8.97 -4.56 17.99", "H -9.94 -3.16 18.43", "H -11.07 -5.90 17.57", "H -12.04 -4.49 17.99", "H -11.05 -4.51 20.32", "H -10.09 -5.93 19.90", "H -12.20 -7.22 19.42", "H -13.17 -5.80 19.81", "H -12.31 -5.83 22.18", "H -13.08 -7.38 21.76", "H -11.30 -7.24 21.81", "O -0.29 -1.44 9.41", "C -0.99 -0.55 9.98", "O -1.48 0.49 9.42", "C -1.35 -0.80 11.42", "C -2.60 -1.69 11.57", "C -2.73 -2.09 13.04", "C -3.89 -3.01 13.38", "C -3.83 -3.42 14.86", "C -4.96 -4.33 15.32", "C -4.83 -4.71 16.79", "C -5.95 -5.60 17.31", "C -5.81 -5.95 18.79", "C -6.95 -6.83 19.32", "C -6.80 -7.18 20.80", "H -1.51 0.16 11.93", "H -0.50 -1.31 11.89", "H -2.50 -2.58 10.92", "H -3.50 -1.14 11.23", "H -1.78 -2.59 13.34", "H -2.79 -1.18 13.67", "H -4.85 -2.51 13.16", "H -3.87 -3.91 12.74", "H -3.83 -2.51 15.48", "H -2.86 -3.91 15.05", "H -5.93 -3.84 15.14", "H -4.97 -5.25 14.70", "H -3.85 -5.20 16.96", "H -4.79 -3.78 17.40", "H -5.98 -6.54 16.71", "H -6.92 -5.11 17.14", "H -5.76 -5.02 19.39", "H -4.85 -6.47 18.96", "H -7.01 -7.75 18.72", "H -7.91 -6.30 19.16", "H -6.75 -6.27 21.42", "H -7.64 -7.79 21.16", "H -5.87 -7.75 20.98"]}, "run_times": ["rev-vdW-DF2 relaxation of a molecule in VASP, with the learned potential PET-MAD-S choosing the steps, 2 runs (38 atoms): 547 to 549 s each on 32 vCPUs (AMD EPYC).", "single points of a molecule in VASP, in rev-vdW-DF2, optB88-vdW, BEEF-vdW (38 atoms): 533 s on 32 vCPUs (AMD EPYC).", "single points of a molecule in VASP, in r²SCAN+rVV10 (38 atoms): 637 s on 32 vCPUs (AMD EPYC).", "rev-vdW-DF2 relaxation of a molecule in VASP, with the learned potential PET-MAD-S choosing the steps (2 atoms): 160 s on 8 vCPUs (AMD EPYC).", "single points of a molecule in VASP, in rev-vdW-DF2, optB88-vdW, BEEF-vdW (2 atoms): 206 s on 8 vCPUs (AMD EPYC).", "single points of a molecule in VASP, in r²SCAN+rVV10 (2 atoms): 183 s on 8 vCPUs (AMD EPYC).", "search over packings with the learned potential PET-MAD-S and D3, 2 runs (49 to 53 atoms): 323 to 371 s each on 16 vCPUs (AMD EPYC).", "rev-vdW-DF2 relaxation in VASP, with the learned potential PET-MAD-S choosing the steps, 11 runs (12 to 49 atoms): 539 to 3,980 s each on 16 vCPUs (AMD EPYC, Intel Xeon).", "single points in VASP, in rev-vdW-DF2, optB88-vdW, BEEF-vdW, 6 runs (12 to 49 atoms): 1,939 to 7,109 s each on 16 vCPUs (AMD EPYC).", "single points in VASP, in r²SCAN+rVV10, 6 runs (12 to 102 atoms): 1,396 to 12,089 s each on 32 vCPUs (AMD EPYC, Intel Xeon).", "single points in VASP, in rev-vdW-DF2, with spin (49 atoms): 978 s on 16 vCPUs (Intel Xeon).", "search over packings with the learned potential PET-MAD-S and D3 (102 atoms): 834 s on 32 vCPUs (AMD EPYC).", "rev-vdW-DF2 relaxation in VASP, with the learned potential PET-MAD-S choosing the steps, 6 runs (53 to 102 atoms): 916 to 4,145 s each on 32 vCPUs (AMD EPYC, Intel Xeon).", "single points in VASP, in rev-vdW-DF2, optB88-vdW, BEEF-vdW, 4 runs (53 to 102 atoms): 1,724 to 7,569 s each on 32 vCPUs (AMD EPYC, Intel Xeon).", "single points in VASP, in rev-vdW-DF2, with spin, 2 runs (53 to 102 atoms): 606 to 1,868 s each on 32 vCPUs (Intel Xeon)."]}